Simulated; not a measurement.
{"formula": "Sr2SnO(PO4)2", "space_group": "C2/c", "property": "Bader charges", "method": {"name": "r²SCAN, with Bader's analysis of the density", "program": "our DFT code", "known_error": "In our tests on over 100 crystals, our DFT code's and VASP's mean charges of an element differed by 0.01 e in the median, and by about 0.3 e at most, in perchlorates, where our DFT code's match a calculation with all the electrons."}, "notes": ["Sites are numbered by element in the order of the structure's list, and are given only where an element's atoms differ by 0.05 e or more.", "A Bader charge is not an oxidation state: in a salt it's usually smaller, and in an alloy it also counts how the atoms share the space.", "Our own script averages the atoms' charges, and gives any maximum of the density on a bond between two like atoms of a non-metal or metalloid to those atoms.", "The values leave out spin–orbit coupling.", "The remaining notes are on the crystal's structure and ground state.", "The gap in r²SCAN is typically 20 to 30% too narrow, by our tests."], "structure": {"cell": {"a": 7.436, "b": 16.054, "c": 6.966, "beta": 121.38}, "sites": [["Sr", "4e", 0, 0.1251, 0.25], ["Sr", "4e", 0, 0.5398, 0.25], ["Sn", "4c", 0.25, 0.25, 0], ["P", "4e", 0, 0.337, 0.25], ["P", "4e", 0, 0.926, 0.25], ["O", "4e", 0, 0.6973, 0.25], ["O", "8f", 0.1091, 0.1324, 0.9617], ["O", "8f", 0.1113, 0.3923, 0.4586], ["O", "8f", 0.1574, 0.2765, 0.2347], ["O", "8f", 0.1688, 0.0212, 0.7497]], "relaxed_in": "r²SCAN", "starting_structure": "a guess, made by putting other elements into another crystal's structure, and relaxing or resizing it with learned potentials"}, "values": {"mean_charges_e": {"Sr": 1.7, "Sn": 2.65, "P": 3.87, "O": -1.53}, "charges_of_unlike_sites_e": {"O1": -1.29, "O2": -1.54, "O3": -1.58, "O4": -1.54, "O5": -1.58}, "mean_basin_volumes_Å3": {"Sr": 16.5, "Sn": 9.8, "P": 2.8, "O": 14.4}}, "ground_state": {"method": "r²SCAN", "program": "our DFT code", "energy_above_hull_meV_per_atom": 0, "magnetic_order": "none"}, "run_times": {"this_property": ["Our DFT code, r²SCAN single point with Bader charges (28 atoms, 120 k-points): 17 s on 16 vCPUs (AMD EPYC)."]}}